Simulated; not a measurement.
{"title": "Diffusion of Ga through HfN, as an interstitial", "series": ["Ga in conducting nitrides, between the sites", "Guests in HfN, between the sites"], "method": "Plane-wave PAW DFT in our DFT code, in a neutral periodic cell of the ideal crystal, of fixed size, at 0 K, with no zero-point energy or spin–orbit coupling. The learned potentials PET-MAD-S 1.6 and PET-OMat-S 1.0 proposed starting structures, and give none of the values. r²SCAN relaxed them with quicker settings: a 2×2×2 k-mesh, a smearing of 0.2 eV, coarser grids, larger cores for a host's late metals, and plane waves that fade out around 390 eV. r²SCAN's energies are single points at those structures, on a 6×6×6 mesh (interpolated from a coarser one) with that cutoff at 510 eV and a search for lower electronic and magnetic states, and are extrapolated from a smearing of 0.1 eV to none. PBEsol, RPBE and optB86b-vdW gave single points on the coarse mesh, with spin only where r²SCAN has moments and with those structures stretched to each one's own lattice, and take r²SCAN's correction for the mesh.", "search": "As the barrier was high, each potential led a search of its own. In the one that is kept, the potential found 12 forms and tried 119 paths between them. Over both, r²SCAN made 33 relaxations, screened the saddles that could matter by single points, and made 12 climbing-image elastic bands, from bent starts. No saddle's vibrations were calculated. The search lets the guest push out a host atom that stays near, but adds no other defect to the ideal crystal. This is diffusion through the perfect lattice, while in a real film grain boundaries are often much faster.", "definitions": "The migration barrier is the highest saddle of the lowest path found on which the guest can travel without end, over the defect's lowest form. The highest saddle over the guest's own element is the solution energy plus the barrier. The guest comes from orthorhombic (α) Ga. A relaxation volume is by how much the defect would swell a free crystal, and directions are on the conventional cell's three axes.", "known_errors": "Interstitials' barriers in compounds haven't been checked against measurements. In tests, a final mesh 1.6 times as dense moved 9 barriers by 0.01 eV on average (0.4% of their size, and 0.03 eV at most), and 21 vacancies' formation energies by 0.03 eV on average (1.4% of their size, and 0.13 eV at most). Cells of twice the size moved 14 barriers by 0.09 eV on average (3.0% of their size, and 0.39 eV at most), and 12 vacancies' formation energies by 0.07 eV on average (2.3% of their size, and 0.29 eV at most). VASP in our DFT code's place moved 7 barriers by 0.01 eV on average (0.3% of their size, and 0.02 eV at most), and 4 vacancies' formation energies by 0.01 eV on average (0.3% of their size, and 0.02 eV at most). The search can miss a lower path or form. Of 53 routes that a test searched again, twice as hard and with other potentials, 4 ended with a saddle or a resting form over 0.1 eV lower, and 2 with one that much higher, by up to 23% of the barrier. ", "host": {"name": "HfN", "structure": "rock salt", "space_group": "Fm-3m (225)", "r²SCAN lattice constants, Å": [4.526, 4.526, 4.526], "r²SCAN bulk modulus, GPa": 282, "supercell": "128 sites, at least 12.8 Å from their images", "formation energy, eV per atom": {"r²SCAN": -1.88, "PBEsol": -1.88, "RPBE": -1.46, "optB86b-vdW": -1.88}, "r²SCAN mean Bader charges, e": {"Hf": 2.02, "N": -2.02}, "r²SCAN chemical potentials, in eV from the pure elements'": {"Hf-rich (where N vacancies cost nothing)": {"Hf": -0.43, "N": -3.33}, "N-rich (where Hf vacancies cost nothing)": {"Hf": -1.31, "N": -2.44}}}, "values": {"migration barrier, eV": {"r²SCAN": 3.6, "PBEsol": 3.47, "RPBE": 3.3, "optB86b-vdW": 3.4}, "solution energy, eV": {"r²SCAN": 8.43, "PBEsol": 8.66, "RPBE": 8.14, "optB86b-vdW": 8.51}, "highest saddle over the guest's own element, eV": {"r²SCAN": 12.03, "PBEsol": 12.13, "RPBE": 11.44, "optB86b-vdW": 11.91}, "directions": "That barrier is for travel in all three dimensions.", "with the guest never resting on a host atom's site": {"lowest such form over the lowest of all, eV": {"r²SCAN": 3.38, "PBEsol": 2.8, "RPBE": 3.22, "optB86b-vdW": 3.0}, "migration barrier from that form, eV": {"r²SCAN": 0.46, "PBEsol": 0.87, "RPBE": 0.27, "optB86b-vdW": 0.59}}, "agreement": "r²SCAN, PBEsol, RPBE and optB86b-vdW put the migration barrier from 3.30 to 3.60 eV, a spread of 8% of r²SCAN's value."}, "rates": {"about": "Each is log₁₀ of a rate in s⁻¹, as ν exp(−E/kT) with that functional's energy. ν is 9.5 THz, the frequency in a sine-shaped well of the limiting hop's r²SCAN height, length and mass. That leaves out the entropy and the number of equivalent hops, which can add two or more decades, and an error of 0.1 eV is 0.75 decades at 400 °C.", "one interstitial's passages over the highest saddle": {"100 °C": {"r²SCAN": -35.6, "PBEsol": -33.9, "RPBE": -31.5, "optB86b-vdW": -32.9}, "400 °C": {"r²SCAN": -14.0, "PBEsol": -13.0, "RPBE": -11.7, "optB86b-vdW": -12.5}, "800 °C": {"r²SCAN": -3.9, "PBEsol": -3.3, "RPBE": -2.5, "optB86b-vdW": -3.0}}}, "the lowest form, in r²SCAN": {"form": "The guest is on a site of N, 0.1 Å from its centre. An atom of N lies off the sites, 1.84 Å from the guest.", "guest's nearest atoms' distances, Å": {"N": [1.84]}, "guest's Bader charge, e": -1.02, "guest's Bader volume, Å³": 15.6, "guest's moment, μB": 0.0, "relaxation volume, Å³": 24.2, "atoms around the guest (x y z from it, Å)": "N -1.06 1.06 1.06; Hf 2.40 0.06 0.06; Hf -0.06 -2.40 0.06; Hf -0.06 0.06 -2.40; Hf -0.01 0.02 2.49; Hf -0.01 2.50 0.02; Hf -2.50 0.02 0.02; N 2.24 0.06 -2.24; N 2.24 -2.24 0.06; N -0.06 -2.24 -2.24; N -0.06 -2.24 2.37; N -2.37 -2.24 0.07; N -0.06 2.37 -2.24; N -2.37 0.07 -2.24; N 2.24 2.37 0.06; N 2.24 0.06 2.37"}, "the highest saddle, in r²SCAN": {"on a hop in which": "the guest moves 1.51 Å and an atom of N moves 1.41 Å", "guest's nearest atoms' distances, Å": {"N": [1.89, 2.26], "Hf": [2.27, 2.27]}, "guest's Bader charge, e": -0.24, "guest's Bader volume, Å³": 12.6, "guest's moment, μB": 0.0, "relaxation volume, Å³": 26.7, "atoms around the guest (x y z from it, Å)": "N 1.34 1.34 0.04; N -1.60 -1.60 0.01; Hf -1.91 1.23 0.03; Hf 1.23 -1.91 0.03; Hf 0.85 0.85 -2.24; Hf 0.85 0.85 2.26; Hf -1.35 -1.35 -2.16; N -1.54 0.93 -2.28; N 0.93 -1.54 -2.28; Hf -1.35 -1.35 2.19; N -1.54 0.92 2.31; N 0.92 -1.54 2.31; Hf 0.78 3.25 0.02; Hf 3.26 0.78 0.02"}, "path": {"about": "Energies here are r²SCAN's with the quicker settings, over form A, which is the lowest with the final ones. These hops can be repeated without end, and each round advances the guest by 1.6 Å along [1 0 1] on average.", "forms": {"A": {"energy, eV": 0.0, "form": "The guest is on a site of N, 0.1 Å from its centre. An atom of N lies off the sites, 1.84 Å from the guest."}, "B": {"energy, eV": 3.51, "form": "The guest lies off the sites, 1.6 Å from the nearest."}}, "hops": [{"from": "A", "to": "B", "in which": "the guest moves 1.51 Å and an atom of N moves 1.41 Å", "top, eV": 3.61}, {"from": "B", "to": "A", "in which": "the guest moves 1.51 Å and an atom of N moves 1.41 Å", "top, eV": 3.61}]}, "run_times": ["r²SCAN relaxation of the perfect supercell, in our DFT code (128 atoms): 129 s on 16 vCPUs (AMD EPYC).", "r²SCAN single points at the full cutoff, on the fine mesh with a search for lower electronic states, and on the coarse mesh, in our DFT code, 6 runs (128 to 129 atoms): 49 to 63 s each on one H100.", "single points in PBEsol, RPBE, optB86b-vdW, in our DFT code (128 atoms): 206 s on 8 vCPUs (AMD EPYC).", "relaxations of a reference crystal or molecule in each functional, in our DFT code, 8 runs (2 to 8 atoms): 8 to 79 s each on 8 vCPUs (AMD EPYC).", "a search for forms and paths with the learned potential PET-OMat-S 1.0, which only proposes structures (129 atoms): 1,135 s on 8 vCPUs (Intel Xeon).", "a stretch of the search for the lowest path, which is many r²SCAN relaxations and elastic bands, in our DFT code, 2 runs (129 atoms): 302 to 420 s each on one H100.", "a search for forms and paths with the learned potential PET-MAD-S 1.6, which only proposes structures (129 atoms): 4,049 s on 8 vCPUs (Intel Xeon).", "single points in PBEsol, RPBE, optB86b-vdW, in our DFT code (129 atoms): 60 s on one H100."]}